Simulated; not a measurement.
{"material": "I4₁/amd TiO₂(112) on Pm-3m SrTiO₃(100)", "family": "junctions of semiconductors and insulators", "design": {"substrate": "SrTiO3", "film": "TiO2 I4_1/amd", "fit": 1}, "method": "One abrupt interface between two stoichiometric slabs in vacuum, at 0 K, with the film strained to the substrate. Indices are on the axes of each space group's standard setting. Each crystal was relaxed beforehand in r²SCAN+rVV10 in VASP. The learned potential PET-MAD ranked its faces and endings, and with D3 chose the arrangement, and but for magnetic metals and some other magnets set the film's thinning and inner displacements and each slab's far face, which DFT holds as they are. r²SCAN+rVV10 in our DFT code (PAW, 480 eV, dipole correction) relaxed up to 6 Å on each side of the interface, and the same atoms of each slab alone, for up to three pairs of endings. The values are those of the pair with the highest work of separation less the cost of its two cuts, which is the potential's less what the bare slabs gain in DFT. Band edges are those of the unstrained bulk crystals in HSE06, plus any spin–orbit shift from r²SCAN in VASP, lined up by the atoms' potentials in each slab's middle, and followed to the interface along any field there.", "check_against_measurements": {"summary": "The valence offsets were compared with published measurements on 103 pairs, whatever face was measured, and the conduction offsets on 40, many of them derived from measured gaps. They were 0.91 and 0.93 eV off (root mean square). Half of the valence offsets were within 0.38 eV, but 19 missed by over 1 eV, and the worst by 3.9 eV. Sorted afterwards, those with a face that is said to be made neutral by a partly filled plane, or with a warning of a field, did no better than predicting no change, and those with a gap of over 6 eV were about 1.2 eV off. The work and the dipole are unchecked. About a fifth of the library was added after this comparison: most of its magnets, ordered alloys and semimetals, every crystal of over 24 atoms, and those with Pr, Nd or a noble gas.", "properties": {"valence offset": {"bar": "missed, with a mean error in a change of 0.92 eV, against a bar of 0.35 and 1.76 for predicting no change", "least_change_taken_as_resolved": "0.95 eV"}, "conduction offset": {"bar": "missed, with a mean error in a change of 0.70 eV, against a bar of 0.35 and 1.42 for predicting no change", "least_change_taken_as_resolved": "0.95 eV"}}}, "known_limit": "Our DFT code often warns that a k-mesh, which is shifted off Γ, lacks the crystal's symmetry. For 107 bulk crystals with that warning, the HSE06 gaps were within 0.1 eV of VASP's. Its effect on the slabs is untested.", "warnings": ["Nothing tests how far the two crystals would react in time, or whether this interface could be grown. Other faces, endings or oxygen contents can give very different values."], "substrate": {"formula": "SrTiO3", "space_group": "Pm-3m", "lattice_lengths_A": [3.902, 3.902, 3.902], "face": "(100)", "cells_in_the_ending": 1, "outer_planes_before_relaxing": "TiO₂, SrO at 2.0 Å", "on_the_relaxed_bare_face": "each element's outermost atom lies at a depth of 0.0 Å for O, 0.1 Å for Ti and 1.8 Å for Sr", "hse06_gap_eV": 3.34, "r2scan_rvv10_gap_without_spin_orbit_coupling_eV": 2.27, "spin_orbit_coupling_included": true, "bare_ionisation_energy_eV": 7.16, "bare_electron_affinity_eV": 3.83}, "film": {"formula": "TiO2", "space_group": "I4_1/amd", "lattice_lengths_A": [3.785, 3.785, 9.516], "face": "(112)", "cells_in_the_ending": 1, "outer_planes_before_relaxing": "O₂, Ti₂ at 1.0 Å, O₂ at 1.9 Å, O₂ at 2.3 Å", "on_the_relaxed_bare_face": "each element's outermost atom lies at a depth of 0.0 Å for O and 1.0 Å for Ti", "note": "The lattice lengths are the unstrained crystal's, and the bare levels the strained film's.", "hse06_gap_eV": 3.59, "r2scan_rvv10_gap_without_spin_orbit_coupling_eV": 2.48, "spin_orbit_coupling_included": false, "bare_ionisation_energy_eV": 8.75, "bare_electron_affinity_eV": 5.16}, "fit": "1 cell of TiO₂(112) on 2 of SrTiO₃(100), with [11-1] along [011], in 30.5 Å² and 98 atoms; the film is strained by +3.1% and +1.1% in the plane and −2.4% along its normal", "values": {"valence_offset_eV": -0.33, "conduction_offset_eV": -0.08, "work_of_separation_J_per_m2": 1.53, "shortest_distance_across_A": 1.84, "interface_dipole_eV": 1.26, "alignment": "between types I and II, as the two conduction edges are nearly level"}, "standard_errors": {}, "definitions": {"valence_offset_eV": "The film's valence edge less the substrate's.", "conduction_offset_eV": "The film's conduction edge less the substrate's.", "work_of_separation_J_per_m2": "The energy to part the interface into two relaxed slabs, with the film still strained.", "shortest_distance_across_A": "The shortest distance between an atom of the substrate and one of the film.", "interface_dipole_eV": "How far joining raises the film's levels against the substrate's, from where a common vacuum level puts them."}, "search": ["the learned potential PET-MAD, with D3's dispersion, relaxed 32 placings of 2 pairs of endings, and has a work of separation of 1.63 J/m² for this one", "SrTiO₃ ends, before relaxing and in one cell of its face, in TiO₂, SrO at 2.0 Å", "TiO₂ ends, before relaxing and in one cell of its face, in O₂, Ti₂ at 1.0 Å, O₂ at 1.9 Å, O₂ at 2.3 Å"], "other_endings": ["in the same DFT with SrTiO₃ ending in SrO, TiO₂ at 2.0 Å, which ranks 0.68 J/m² behind: valence offset −2.76 eV, conduction offset −2.50 eV, dipole +1.40 eV and work of separation 0.86 J/m², with a bare ionisation energy of 4.59 eV for SrTiO₃ and O–Sr nearest across (its joined cell's furthest atom, of Sr, moved 0.23 Å; less sure, for a field in a slab)"], "bonding": "shortest distance across 1.84 Å (O–Ti, the film's atom first); contacts within 1.17 times their covalent radii and 0.7 Å of both atoms' shortest: O–Ti 6.6 per nm² at 1.84 Å, Ti–O 6.6 per nm² at 1.96 Å", "structure": {"cell_A": [[3.902, 3.902, 0.0], [-3.902, 3.902, 0.0], [0.0, 0.0, 50.4]], "symbols": "Sr O Ti O O Sr O Ti O O Sr O Ti O O Sr O Ti O O Sr O Ti O O Sr O Ti O O Sr O Ti O O Sr O Ti O O Sr O Ti O O Sr O Ti O O O O Ti Ti O O O O Ti Ti O O O O Ti Ti O O O O Ti Ti O O O O Ti Ti O O O O Ti Ti O O O O Ti Ti O O O O Ti Ti O O", "substrate_atoms": 50, "positions_from_the_learned_potential_A": [[-3.9, 3.9, 7.16], [-1.95, 5.85, 6.95], [1.95, 1.95, 8.85], [-0.0, 1.95, 8.9], [-1.95, 3.9, 8.89], [-3.9, 3.9, 10.9], [-1.95, 5.85, 10.86], [1.95, 1.95, 12.8], [-0.0, 1.95, 12.8], [-1.95, 3.9, 12.8], [0.0, 0.0, 14.75], [1.95, 1.95, 14.75], [1.95, 1.95, 16.7], [-0.0, 1.95, 16.7], [-1.95, 3.9, 16.7], [0.0, 0.0, 18.65], [1.95, 1.95, 18.65], [1.96, 1.99, 20.59], [-0.01, 1.94, 20.51], [-1.95, 3.9, 20.66], [0.05, 0.05, 22.51], [1.77, 2.08, 22.54], [-1.86, 5.82, 24.47], [-0.06, 1.44, 24.72], [-1.74, 3.86, 24.29], [0.0, 3.9, 7.16], [1.95, 5.85, 6.95], [-1.95, 1.95, 8.85], [-0.0, 5.85, 8.9], [1.95, 3.9, 8.89], [0.0, 3.9, 10.9], [1.95, 5.85, 10.86], [1.95, 5.85, 12.8], [-0.0, 5.85, 12.8], [1.95, 3.9, 12.8], [-0.0, 3.9, 14.75], [1.95, 5.85, 14.75], [1.95, 5.85, 16.7], [-0.0, 5.85, 16.7], [1.95, 3.9, 16.7], [-0.0, 3.9, 18.65], [1.95, 5.85, 18.65], [-1.91, 1.96, 20.59], [-0.01, 5.86, 20.66], [1.94, 3.9, 20.51], [0.05, 3.95, 22.51], [2.07, 5.67, 22.54], [-1.99, 2.05, 24.47], [-0.04, 6.07, 24.29], [1.43, 3.84, 24.72], [-3.14, 3.55, 43.45], [-0.35, 4.66, 43.45], [-1.95, 4.52, 42.47], [0.61, 5.85, 42.47], [-1.71, 3.05, 41.51], [-0.86, 6.1, 41.51], [1.6, 4.56, 41.26], [0.65, 1.6, 41.26], [-1.01, 1.75, 40.26], [1.75, 2.89, 40.26], [3.1, 4.03, 39.32], [0.13, 3.1, 39.32], [-1.36, 5.53, 38.93], [-2.27, 2.54, 38.92], [-0.09, 6.7, 38.0], [-1.1, 3.82, 38.0], [0.16, 5.02, 37.06], [-2.79, 4.08, 37.06], [-0.34, 2.61, 36.67], [2.62, 3.55, 36.66], [0.93, 3.81, 35.72], [-0.09, 0.93, 35.73], [1.18, 2.13, 34.78], [2.12, 5.09, 34.79], [-3.23, 3.63, 34.4], [-0.27, 4.57, 34.39], [-1.96, 4.83, 33.45], [0.92, 5.85, 33.45], [-1.71, 3.14, 32.5], [-0.76, 6.1, 32.51], [1.69, 4.64, 32.12], [0.74, 1.68, 32.11], [-0.95, 1.94, 31.17], [1.94, 2.96, 31.18], [3.21, 4.14, 30.24], [0.23, 3.22, 30.24], [-1.25, 5.66, 29.85], [-2.15, 2.65, 29.85], [0.14, 6.82, 28.92], [-0.98, 4.05, 28.92], [0.25, 5.17, 27.97], [-2.64, 4.16, 27.98], [-0.1, 2.89, 27.54], [2.89, 3.8, 27.54], [1.29, 3.95, 26.68], [0.05, 1.3, 26.68], [1.8, 1.98, 26.3], [1.98, 5.7, 26.3]], "relaxed_positions_A": [[-3.9, 3.9, 7.16], [-1.95, 5.85, 6.95], [1.95, 1.95, 8.85], [-0.0, 1.95, 8.9], [-1.95, 3.9, 8.89], [-3.9, 3.9, 10.9], [-1.95, 5.85, 10.86], [1.95, 1.95, 12.8], [0.0, 1.95, 12.8], [-1.95, 3.9, 12.8], [0.0, 0.0, 14.75], [1.95, 1.95, 14.75], [1.95, 1.95, 16.7], [0.0, 1.95, 16.7], [-1.95, 3.9, 16.7], [0.0, 0.0, 18.65], [1.95, 1.95, 18.65], [1.97, 1.99, 20.6], [-0.01, 1.94, 20.52], [-1.95, 3.89, 20.67], [0.04, 0.05, 22.51], [1.77, 2.08, 22.55], [-1.86, 5.81, 24.48], [-0.07, 1.43, 24.72], [-1.75, 3.86, 24.28], [0.0, 3.9, 7.16], [1.95, 5.85, 6.95], [-1.95, 1.95, 8.85], [-0.0, 5.85, 8.9], [1.95, 3.9, 8.89], [0.0, 3.9, 10.9], [1.95, 5.85, 10.86], [1.95, 5.85, 12.8], [0.0, 5.85, 12.8], [1.95, 3.9, 12.8], [0.0, 3.9, 14.75], [1.95, 5.85, 14.75], [1.95, 5.85, 16.7], [0.0, 5.85, 16.7], [1.95, 3.9, 16.7], [0.0, 3.9, 18.65], [1.95, 5.85, 18.65], [-1.91, 1.96, 20.6], [-0.01, 5.85, 20.67], [1.94, 3.89, 20.51], [0.05, 3.94, 22.51], [2.08, 5.67, 22.55], [-2.0, 2.05, 24.48], [-0.04, 6.06, 24.28], [1.43, 3.83, 24.72], [-3.14, 3.55, 43.46], [-0.35, 4.66, 43.46], [-1.95, 4.51, 42.48], [0.61, 5.85, 42.48], [-1.71, 3.04, 41.52], [-0.86, 6.1, 41.53], [1.6, 4.56, 41.27], [0.65, 1.6, 41.28], [-1.02, 1.75, 40.27], [1.74, 2.89, 40.27], [3.09, 4.03, 39.33], [0.12, 3.1, 39.34], [-1.36, 5.53, 38.94], [-2.27, 2.54, 38.94], [-0.09, 6.7, 38.01], [-1.11, 3.82, 38.02], [0.16, 5.02, 37.07], [-2.79, 4.07, 37.08], [-0.34, 2.61, 36.68], [2.62, 3.55, 36.67], [0.92, 3.81, 35.74], [-0.09, 0.93, 35.74], [1.18, 2.13, 34.79], [2.12, 5.09, 34.8], [-3.23, 3.62, 34.41], [-0.27, 4.56, 34.4], [-1.96, 4.82, 33.46], [0.92, 5.84, 33.47], [-1.71, 3.14, 32.52], [-0.77, 6.1, 32.52], [1.69, 4.64, 32.13], [0.74, 1.67, 32.12], [-0.95, 1.94, 31.19], [1.93, 2.96, 31.19], [3.21, 4.14, 30.24], [0.24, 3.21, 30.25], [-1.25, 5.65, 29.86], [-2.15, 2.65, 29.85], [0.15, 6.84, 28.93], [-0.97, 4.05, 28.93], [0.25, 5.17, 27.98], [-2.63, 4.16, 27.98], [-0.11, 2.89, 27.54], [2.89, 3.8, 27.54], [1.29, 3.95, 26.68], [0.05, 1.29, 26.68], [1.8, 1.97, 26.31], [1.97, 5.7, 26.31]], "largest_force_eV_per_A": 0.06}, "run_times": ["structure search with the learned potential PET-MAD and D3 (98 atoms): 299 s on 16 vCPUs (AMD EPYC).", "r²SCAN+rVV10 potentials and edges of a bulk crystal in our DFT code, 2 runs (5 to 6 atoms): 4 to 7 s each on 16 vCPUs (AMD EPYC, Intel Xeon).", "HSE06 band edges of a bulk crystal in our DFT code, 2 runs (5 to 6 atoms): 5 to 8 s each on 16 vCPUs (AMD EPYC, Intel Xeon).", "r²SCAN+rVV10 relaxation of a slab in our DFT code, 5 runs (48 to 98 atoms): 31 to 220 s each on 16 vCPUs (AMD EPYC).", "r²SCAN+rVV10 single point of a slab in our DFT code, 5 runs (48 to 98 atoms): 13 to 66 s each on 16 vCPUs (AMD EPYC)."]}